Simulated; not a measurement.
{"series": "The 180° wall on (100), with the tetragonal pattern reversed and the polar layers in register, moving so that the threefold oxygens pass through the cations' plane, into the next tetrahedron along c, in bulk Hf₀.₅Zr₀.₅O₂ (ordered, in planes that alternate along c) that is strained across its polar axis", "what_changes": "the biaxial strain", "about": "These values are gathered from the members' own records, and the series may have further members that aren't given here. A pair of members is compared in the methods that have both. The methods disagree on it if two put it in opposite orders, each by more than any stated margin, and it's otherwise too close to tell if one is within that margin. Signs are counted likewise. A percentage is null where the mean size is within the margin. Agreement between methods doesn't show that they're right.", "quantities": [{"quantity": "the wall's energy, in mJ/m²", "methods_and_checks": ["Plane-wave PAW DFT at 0 K in the DFT code. r²SCAN+rVV10, r²SCAN and PBEsol each have their own structures, and the LDA and HSE06 are single points on the first's, scaled to their own lattices. No directly measured wall energy was found to check these against."], "members": [{"member": "−3%", "r²SCAN+rVV10": 103.4, "r²SCAN": 122.8, "PBEsol": 105.0, "LDA": 103.0, "HSE06": 145.4}, {"member": "−2%", "note": "In PBEsol: The cell's two walls aren't alike, so the energy rests on their mean, while the step is one's.", "r²SCAN+rVV10": 159.7, "r²SCAN": 179.3, "PBEsol": 177.1, "LDA": 160.3, "HSE06": 203.9}, {"member": "−1%", "note": "In r²SCAN+rVV10: The cell's two walls aren't alike, so the energy rests on their mean, while the step is one's. The functionals' separate relaxations may have ended in unlike forms of the wall, so part of their spread may come from the search.", "r²SCAN+rVV10": 219.6, "r²SCAN": 228.4, "PBEsol": 206.3, "LDA": 222.4, "HSE06": 263.7}, {"member": "0%", "r²SCAN+rVV10": 249.7, "r²SCAN": 272.9, "PBEsol": 246.4, "LDA": 244.3, "HSE06": 300.4}, {"member": "+1%", "r²SCAN+rVV10": 289.4, "r²SCAN": 320.2, "PBEsol": 283.4, "LDA": 275.6, "HSE06": 346.1}, {"member": "+2%", "r²SCAN+rVV10": 334.0, "r²SCAN": 361.3, "PBEsol": 322.9, "LDA": 310.4, "HSE06": 389.8}], "agreement": {"margin": 2.0, "all methods": {"on_each_member's_sign": {"agree": 6, "disagree": 0}, "on_each_pair's_order": {"agree": 15, "disagree": 0}}, "r²SCAN against r²SCAN+rVV10": {"on_each_member's_sign": {"agree": 6, "disagree": 0}, "on_each_pair's_order": {"agree": 15, "disagree": 0}, "mean_difference": 21.5, "mean_absolute_difference_as_percent_of_the_mean_size": 9.5, "mean_absolute_difference_in_changes_between_members_as_percent_of_their_mean_size": 8.7}, "PBEsol against r²SCAN+rVV10": {"on_each_member's_sign": {"agree": 6, "disagree": 0}, "on_each_pair's_order": {"agree": 15, "disagree": 0}, "mean_difference": -2.45, "mean_absolute_difference_as_percent_of_the_mean_size": 3.9, "mean_absolute_difference_in_changes_between_members_as_percent_of_their_mean_size": 12.4}, "LDA against r²SCAN+rVV10": {"on_each_member's_sign": {"agree": 6, "disagree": 0}, "on_each_pair's_order": {"agree": 15, "disagree": 0}, "mean_difference": -6.63, "mean_absolute_difference_as_percent_of_the_mean_size": 3.4, "mean_absolute_difference_in_changes_between_members_as_percent_of_their_mean_size": 11.5}, "HSE06 against r²SCAN+rVV10": {"on_each_member's_sign": {"agree": 6, "disagree": 0}, "on_each_pair's_order": {"agree": 15, "disagree": 0}, "mean_difference": 48.9, "mean_absolute_difference_as_percent_of_the_mean_size": 21.6, "mean_absolute_difference_in_changes_between_members_as_percent_of_their_mean_size": 7.3}}}, {"quantity": "the barrier to one step of the whole wall, in mJ/m²", "methods_and_checks": ["Plane-wave PAW DFT at 0 K in the DFT code. r²SCAN+rVV10, r²SCAN and PBEsol each have their own structures, and the LDA and HSE06 are single points on the first's, scaled to their own lattices. These barriers are for a periodic cell, and none has been checked against a measurement. In AlN eight defects' effects on one changed by 100% of their mean size, on average, in a cell of twice the area."], "members": [{"member": "−3%", "r²SCAN+rVV10": 59.3, "r²SCAN": 53.7, "PBEsol": 61.9, "LDA": 76.2, "HSE06": 55.9}, {"member": "−2%", "note": "In PBEsol: The cell's two walls aren't alike, so the energy rests on their mean, while the step is one's.", "r²SCAN+rVV10": 48.9, "r²SCAN": 45.2, "PBEsol": 51.7, "LDA": 63.1, "HSE06": 46.6}, {"member": "−1%", "note": "In r²SCAN+rVV10: The cell's two walls aren't alike, so the energy rests on their mean, while the step is one's. The functionals' separate relaxations may have ended in unlike forms of the wall, so part of their spread may come from the search.", "r²SCAN+rVV10": 41.3, "r²SCAN": 38.4, "PBEsol": 43.5, "LDA": 53.0, "HSE06": 39.1}, {"member": "0%", "r²SCAN+rVV10": 35.6, "r²SCAN": 33.4, "PBEsol": 37.0, "LDA": 44.8, "HSE06": 34.0}, {"member": "+1%", "r²SCAN+rVV10": 31.1, "r²SCAN": 26.0, "PBEsol": 31.9, "LDA": 39.0, "HSE06": 28.9}, {"member": "+2%", "r²SCAN+rVV10": 24.3, "r²SCAN": 28.3, "PBEsol": 26.9, "LDA": 29.0, "HSE06": 25.8}], "agreement": {"margin": 2.0, "all methods": {"on_each_member's_sign": {"agree": 6, "disagree": 0}, "on_each_pair's_order": {"agree": 14, "disagree": 1}}, "r²SCAN against r²SCAN+rVV10": {"on_each_member's_sign": {"agree": 6, "disagree": 0}, "on_each_pair's_order": {"agree": 14, "disagree": 1}, "mean_difference": -2.58, "mean_absolute_difference_as_percent_of_the_mean_size": 9.8, "mean_absolute_difference_in_changes_between_members_as_percent_of_their_mean_size": 24.6}, "PBEsol against r²SCAN+rVV10": {"on_each_member's_sign": {"agree": 6, "disagree": 0}, "on_each_pair's_order": {"agree": 15, "disagree": 0}, "mean_difference": 2.07, "mean_absolute_difference_as_percent_of_the_mean_size": 5.2, "mean_absolute_difference_in_changes_between_members_as_percent_of_their_mean_size": 6.0}, "LDA against r²SCAN+rVV10": {"on_each_member's_sign": {"agree": 6, "disagree": 0}, "on_each_pair's_order": {"agree": 15, "disagree": 0}, "mean_difference": 10.8, "mean_absolute_difference_as_percent_of_the_mean_size": 26.9, "mean_absolute_difference_in_changes_between_members_as_percent_of_their_mean_size": 35.2}, "HSE06 against r²SCAN+rVV10": {"on_each_member's_sign": {"agree": 6, "disagree": 0}, "on_each_pair's_order": {"agree": 15, "disagree": 0}, "mean_difference": -1.7, "mean_absolute_difference_as_percent_of_the_mean_size": 5.5, "mean_absolute_difference_in_changes_between_members_as_percent_of_their_mean_size": 11.4}}}]}